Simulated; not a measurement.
{"formula": "LaMgNiIn3", "space_group": "Pmma", "property": "plasma frequency and Fermi velocity", "method": {"name": "r²SCAN", "program": "The DFT code and BoltzTraP2 26.3.1", "known_error": "In our tests on 28 metals, its plasma frequencies missed the measured ones by 13% in the median and were mostly too high, most of all in the magnets Fe and FeSn, at 1.7 and 2.6 times the measured."}, "notes": ["BoltzTraP2 interpolated the bands from 924 irreducible k-points. The sums over the Fermi surface are at 300 K, without spin–orbit coupling. The plasma frequency is Drude's, unscreened. All electrons are taken to have one mean free path λ, which isn't calculated. Correlations that make electrons heavier are left out."], "structure": {"cell": {"a": 8.282, "b": 4.302, "c": 7.477}, "sites": [["La", "2e", 0.25, 0, 0.398], ["Mg", "2a", 0, 0, 0], ["Ni", "2e", 0.25, 0, 0.799], ["In", "2f", 0.25, 0.5, 0.055], ["In", "4j", 0.0636, 0.5, 0.6988]], "relaxed_in": "r²SCAN", "starting_structure": "a guess, made by putting other elements into another crystal's structure, and relaxing or resizing it with learned potentials"}, "values": {"plasma_frequency_eV": 2.5, "rms_fermi_velocity_1e5_m_per_s": 4.51, "resistivity_times_mean_free_path_1e-16_ohm_m2": 37.5, "lowest_plasma_frequency_eV": 2.41, "highest_plasma_frequency_eV": 2.68, "resistivity_times_mean_free_path_along_best_axis_1e-16_ohm_m2": 33.9, "resistivity_times_mean_free_path_along_worst_axis_1e-16_ohm_m2": 39.7}, "ground_state": {"method": "r²SCAN", "program": "dft", "energy_above_hull_meV_per_atom": 0, "magnetic_order": "none"}, "notes_on_the_results": {"notes": ["The plasma frequency is 2.68 eV along c, 2.41 along b and 2.41 along a, with a root mean square of 2.50. On their own k-mesh, these sums have 0.26 states per eV and atom at the Fermi level.", "The resistivity times λ is 33.9 × 10⁻¹⁶ Ω m² along c, 39.5 along b and 39.7 along a, with a harmonic mean of 37.5."]}, "run_times": {"this_property": ["r²SCAN single point with band energies, 7 runs (12 atoms, 168 k-points): from 9 s (bands at 63 k-points) to 36 s (bands at 924 k-points) on 16 vCPUs, summing to 2.6 min.", "BoltzTraP2, band interpolation and Boltzmann transport, 4 runs (12 atoms, 7 bands): from 4 s (63 irreducible k-points) to 10 s (924 irreducible k-points) on 4 vCPUs (AMD EPYC), summing to 24 s.", "Together these used 44 vCPU-minutes."]}}